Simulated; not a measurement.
{"formula": "Y2Ni4AgGe3", "space_group": "P-4m2", "property": "orbital make-up of the electronic states", "method": {"name": "r²SCAN, with Löwdin's projections of the states", "program": "our DFT code", "known_error": "In our tests on 61 crystals, our DFT code and VASP agreed within 0.05 eV on a centre and 1 point on a share nine times in ten, but another choice of orbitals often changes a share by 10 to 60% of itself, and typically moves a centre by 0.1 eV, or by 0.3 for an early metal's d and 0.7 for a metal's p."}, "notes": ["Our DFT code projects the states on free atoms' orbitals, made orthogonal by Löwdin's method, and our own script averages over energy, so counts and shares are approximate.", "A shell's centre is the mean energy of the middle 80% of its filled states, over all its element's atoms, and its marks are the means around their 10% and 90% points. Its count includes its share of the bonds, so a formally empty shell has one too.", "Energies are from the Fermi level, and states are counted down to −12 eV, or −17 for Y 4d, Ge 4s and Ge 4p. A shell may have gaps between its marks, so its centre is a mean and needn't be a level. Weight in a distant band can pull a mark far out, and the centre too.", "Densities of states are of both spins, and are converged to about 5%, except beside narrow peaks and in dips. Those at the Fermi level are averaged over about 0.1 eV, so beside a steep edge they take in its tail.", "The rest of the states lies in shells that aren't named, such as most elements' outer s, or in no orbital, as between the atoms. Most metals' empty p shells aren't projected on, so their neighbours' counts and shares take in part of that weight.", "The d shell of Y is wide enough to take in part of the neighbours' states, so its weight in the filled states and at the Fermi level can be too high."], "structure": {"cell": {"a": 4.091, "c": 9.683}, "sites": [["Y", "2g", 0, 0.5, 0.244], ["Ni", "1a", 0, 0, 0], ["Ni", "1b", 0.5, 0.5, 0], ["Ni", "2g", 0, 0.5, 0.6399], ["Ag", "1c", 0.5, 0.5, 0.5], ["Ge", "1d", 0, 0, 0.5], ["Ge", "2g", 0, 0.5, 0.8755]], "relaxed_in": "r²SCAN", "starting_structure": "a guess, made by putting other elements into a known structure and scaling its cell"}, "values": {"filled_shells": {"Y 4d": {"electrons_per_atom": 2.1, "centre_eV": -2.67, "lower_mark_eV": -7.7, "upper_mark_eV": -0.3}, "Ni 3d": {"electrons_per_atom": 8.9, "centre_eV": -1.93, "lower_mark_eV": -3.5, "upper_mark_eV": -0.8}, "Ag 4d": {"electrons_per_atom": 9.7, "centre_eV": -5.52, "lower_mark_eV": -6.0, "upper_mark_eV": -3.4}, "Ge 4s": {"electrons_per_atom": 1.4, "centre_eV": -9.23, "lower_mark_eV": -10.4, "upper_mark_eV": -4.8}, "Ge 4p": {"electrons_per_atom": 3.2, "centre_eV": -3.4, "lower_mark_eV": -5.6, "upper_mark_eV": -0.7}}, "states_at_the_fermi_level_per_eV_per_atom": 0.63, "mean_states_per_eV_per_atom_in_ranges_from_the_fermi_level": {"−1.5 to 0 eV": 0.91, "−0.3 to 0 eV": 0.7, "0 to 0.3 eV": 0.58, "0 to 1.5 eV": 0.44}, "shares_at_the_fermi_level_percent": {"Ni 3d": 42, "Y 4d": 23, "Ge 4p": 23, "Ge 4s": 2, "Ag 4d": 2, "the rest": 9}, "states_at_the_fermi_level_per_eV_per_atom_of_its_element": {"Y 4d": 0.72, "Ni 3d": 0.67, "Ag 4d": 0.11, "Ge 4s": 0.038, "Ge 4p": 0.48}}, "ground_state": {"method": "r²SCAN", "program": "our DFT code", "energy_above_hull_meV_per_atom": 70, "magnetic_order": "none"}, "notes_on_the_results": {"notes": ["Within 1.5 eV of the Fermi level the density of states, per eV and atom and averaged over about 0.1 eV, is highest (2.90) at the lower end of that range. Within 1.5 eV of the Fermi level it is lowest (0.34) at +1.05 eV."]}, "run_times": {"this_property": ["Our DFT code, r²SCAN single point with density of states (10 atoms, 324 k-points, 1,792-point k-mesh for the density of states): 26 s on 16 vCPUs (AMD EPYC)."]}}